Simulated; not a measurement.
{"formula": "Na2PaPo3", "space_group": "C2/m", "property": "orbital make-up of the electronic states", "method": {"name": "r²SCAN+rVV10, with Löwdin's projections of the states", "program": "our DFT code", "known_error": "In our tests on 61 crystals, our DFT code and VASP agreed within 0.05 eV on a centre and 1 point on a share nine times in ten, but another choice of orbitals often changes a share by 10 to 60% of itself, and typically moves a centre by 0.1 eV, or by 0.3 for an early metal's d and 0.7 for a metal's p."}, "notes": ["Our DFT code projects the states on free atoms' orbitals, made orthogonal by Löwdin's method, and our own script averages over energy, so counts and shares are approximate.", "A shell's centre is the mean energy of the middle 80% of its filled states, over all its element's atoms, and its marks are the means around their 10% and 90% points. Its count includes its share of the bonds, so a formally empty shell has one too.", "Energies are from the valence-band top, and states are counted down to −12 eV, or −17 for Pa 6d and Po 6p. A shell may have gaps between its marks, so its centre is a mean and needn't be a level. Weight in a distant band can pull a mark far out, and the centre too.", "In reality the 5f states of Pa are much changed by spin–orbit coupling and by correlation, which are left out, so their figures are only a rough guide.", "The shares of the highest filled and the lowest empty state are means over any states that are degenerate with them. Those within 0.3 eV can differ, since a flatter band nearby can outweigh that state.", "The rest of the states lies in shells that aren't named, such as most elements' outer s, or in no orbital, as between the atoms. Most metals' empty p shells aren't projected on, so their neighbours' counts and shares take in part of that weight.", "The d shell of Pa is wide enough to take in part of the neighbours' states, so its weight in the filled states can be too high.", "These states are calculated without spin–orbit coupling, which would split Po 6p.", "The remaining notes are on the crystal's structure and ground state.", "Nearly all the compounds of Po from which the hull is built are copies of like elements' compounds, so a missing competing phase is likelier than usual.", "Few compounds of Pa have been made, so a missing competing phase is likelier than usual.", "A partly filled 5f shell has several states in r²SCAN, and a calculation can end in one that is up to 0.1 eV per atom above the lowest, with another gap and another ranking of the magnetic orders.", "With moments on an open 5f shell, the gap in r²SCAN+rVV10 was typically one to two thirds of HSE06's in our tests, both without spin–orbit coupling, which may narrow them.", "With spin–orbit coupling a gap in r²SCAN+rVV10 is usually too narrow, so it needn't be nearer the real one than the gap without.", "r²SCAN+rVV10 can choose the wrong magnetic order, or give one to a crystal that really has none."], "caution": "The crystal's structure or ground state is in some doubt; see the notes after the results.", "structure": {"cell": {"a": 7.967, "b": 13.809, "c": 7.99, "beta": 109.5}, "sites": [["Na", "2a", 0, 0, 0], ["Na", "2d", 0, 0.5, 0.5], ["Na", "4g", 0, 0.3373, 0], ["Pa", "4h", 0, 0.1673, 0.5], ["Po", "4i", 0.2347, 0, 0.7412], ["Po", "8j", 0.2463, 0.173, 0.2593]], "relaxed_in": "r²SCAN+rVV10", "starting_structure": "a guess, made by putting other elements into another crystal's structure, with its cell estimated from like compounds, by learned potentials and a fit to DFT's volumes"}, "values": {"filled_shells": {"Pa 6d": {"electrons_per_atom": 2.4, "centre_eV": -3.07, "lower_mark_eV": -10.4, "upper_mark_eV": -1.5}, "Pa 5f": {"electrons_per_atom": 1.8, "centre_eV": -0.53, "lower_mark_eV": -1.8, "upper_mark_eV": 0.0}, "Po 6p": {"electrons_per_atom": 4.6, "centre_eV": -2.08, "lower_mark_eV": -3.3, "upper_mark_eV": -1.1}}, "shares_within_0.3_eV_of_the_valence_band_top_percent": {"Pa 5f": 99, "Po 6p": 1}, "shares_within_0.3_eV_of_the_conduction_band_bottom_percent": {"Pa 5f": 84, "Pa 6d": 7, "Po 6p": 6, "the rest": 3}, "shares_of_the_highest_filled_state_percent": {"Pa 5f": 99, "Po 6p": 1}, "shares_of_the_lowest_empty_state_percent": {"Pa 5f": 73, "Pa 6d": 20, "Po 6p": 4, "the rest": 3}}, "ground_state": {"method": "r²SCAN+rVV10", "program": "our DFT code", "energy_above_hull_meV_per_atom": 0, "magnetic_order": "antiferromagnetic"}, "notes_on_the_results": {"notes": ["The remaining notes are on the crystal's structure and ground state.", "The ground state's moments on protactinium are the spins alone, without the orbital moments that spin–orbit coupling brings. The real moments on protactinium, and their order, may be quite different, or they may vanish."]}, "run_times": {"this_property": ["Our DFT code, r²SCAN+rVV10 single point with density of states (12 atoms, 100 k-points, 648-point k-mesh for the density of states, spin-polarised): 8.4 min on 16 vCPUs (Intel Xeon)."]}}